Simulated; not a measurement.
{"formula": "LaRhGa2Al4", "space_group": "P4/mmm", "property": "Bader charges", "method": {"name": "r²SCAN, with Bader's analysis of the density", "program": "our DFT code", "known_error": "In our tests on over 100 crystals, our DFT code's and VASP's mean charges of an element differed by 0.01 e in the median, and by about 0.3 e at most, in perchlorates, where our DFT code's match a calculation with all the electrons."}, "notes": ["A Bader charge is not an oxidation state: in a salt it's usually smaller, and in an alloy it also counts how the atoms share the space.", "Our own script averages the atoms' charges, and gives any maximum of the density on a bond between two like atoms of a non-metal or metalloid to those atoms.", "Electrons between the atoms, as in an electride, count as an atom's unless the density has a maximum there."], "structure": {"cell": {"a": 4.25, "c": 8.261}, "sites": [["La", "1a", 0, 0, 0], ["Rh", "1b", 0, 0, 0.5], ["Ga", "2h", 0.5, 0.5, 0.1477], ["Al", "4i", 0, 0.5, 0.3352]], "relaxed_in": "r²SCAN", "starting_structure": "a guess, made by putting other elements into another crystal's structure, and relaxing or resizing it with learned potentials"}, "values": {"mean_charges_e": {"La": 1.41, "Rh": -4.06, "Ga": -1.74, "Al": 1.53}, "mean_basin_volumes_Å3": {"La": 22.7, "Rh": 35.8, "Ga": 26.4, "Al": 9.5}}, "ground_state": {"method": "r²SCAN", "program": "our DFT code", "energy_above_hull_meV_per_atom": 0, "magnetic_order": "none"}, "run_times": {"this_property": ["Our DFT code, r²SCAN single point with Bader charges (8 atoms, 576 k-points): 22 s on 4 vCPUs (AMD EPYC)."]}}